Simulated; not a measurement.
{"material": "P-3m1 Sb₂Te(0001) on Pnma MoO₃(100)", "family": "metals on semiconductors and insulators", "design": {"substrate": "MoO3", "film": "Sb2Te", "fit": 1}, "method": "One abrupt interface between two stoichiometric slabs in vacuum, at 0 K, with the film strained to the substrate. Indices are on the axes of each space group's standard setting. Each crystal was relaxed beforehand in r²SCAN+rVV10 in VASP. The learned potential PET-MAD ranked its faces and endings, and with D3 chose the arrangement, and but for magnetic metals and some other magnets set the film's thinning and inner displacements and each slab's far face, which DFT holds as they are. r²SCAN+rVV10 in our DFT code (PAW, 480 eV, dipole correction) relaxed up to 6 Å on each side of the interface, and the same atoms of each slab alone, for up to three pairs of endings. The values are those of the pair with the highest work of separation less the cost of its two cuts, which is the potential's less what the bare slabs gain in DFT. Band edges are those of the unstrained bulk crystals in HSE06, plus any spin–orbit shift from r²SCAN in VASP, lined up by the atoms' potentials in each slab's middle, and followed to the interface along any field there.", "check_against_measurements": {"summary": "The barriers were compared with published measurements on 249 pairs, whatever face was measured and with a pair's two barriers related by its measured gap, and were 0.45 eV off for electrons and 0.53 for holes (root mean square), with the largest misses on wide gaps. Their differences between two substrates under one metal beat predicting none, though for electrons only narrowly without the gaps of over 5 eV, but those between two metals on one substrate didn't: they were 0.44 eV off against 0.38, though 70% of those measured at 0.2 eV or more had the right sign. The works were compared with those of 62 pairs, mostly from liquid drops on ceramics or glass and then raised by 28% (the median by which the solid metals' calculated surface energies exceed their liquids' measured surface tensions), and were 0.76 J/m² too high on average, most of all on nitrides, SiC and diamond, and their differences were worse than predicting none (1.04 against 0.54 J/m²). The dipole is unchecked. Where two metals' barriers were calculated to differ by 0.65 eV or more, the measured difference was typically a third of that, so a ranking of metals is the calculation's, and may not hold in real contacts. The 25 electron barriers that were calculated at 0.6 eV or less, with 1.5 eV or more for holes, were 0.5 eV too low on average. About a fifth of the library was added after this comparison: most of its magnets, ordered alloys and semimetals, every crystal of over 24 atoms, and those with Pr, Nd or a noble gas. Eleven electron barriers with those metals, seven of them Cr's, were then 0.77 eV off, or 0.43 without Cr on BN, which was 2.2 eV too low. Three more were stopped unfinished.", "properties": {"electron barrier": {"bar": "missed, with an error in a change of substrate of 0.63 eV, against a bar of 0.40 and 1.31 for predicting no change", "least_change_taken_as_resolved": "0.65 eV"}, "hole barrier": {"bar": "missed, with an error in a change of substrate of 0.80 eV, against a bar of 0.40 and 1.71 for predicting no change", "least_change_taken_as_resolved": "0.8 eV"}}, "failed": {"a barrier's change between two metals on one substrate": "an error of 0.44 eV, against a bar of 0.40 and 0.38 for predicting no change", "work of separation": "an error in a change of 1.04 J/m², against a bar of 0.45 and 0.54 for predicting no change"}}, "known_limit": "Against measurements of liquid metals on crystals with a gap, this method's works of separation did worse than predicting no change. They are those of ideal, clean faces, and can be many times the measured ones, above all on diamond, SiC and nitrides.", "warnings": ["Nothing tests how far the two crystals would react in time, or whether this interface could be grown. Other faces, endings or oxygen contents can give very different values."], "caution": "Some of these results are doubtful; see the notes after them.", "substrate": {"formula": "MoO3", "space_group": "Pnma", "lattice_lengths_A": [13.616, 3.687, 3.901], "face": "(100)", "cells_in_the_ending": 1, "outer_planes_before_relaxing": "O, MoO at 1.8 Å, O at 2.2 Å", "on_the_relaxed_bare_face": "each element's outermost atom lies at a depth of 0.0 Å for O and 1.7 Å for Mo", "hse06_gap_eV": 3.2, "r2scan_rvv10_gap_without_spin_orbit_coupling_eV": 2.25, "spin_orbit_coupling_included": true, "bare_ionisation_energy_eV": 9.57, "bare_electron_affinity_eV": 6.37}, "film": {"formula": "Sb2Te", "space_group": "P-3m1", "lattice_lengths_A": [4.316, 4.316, 17.768], "face": "(0001)", "cells_in_the_ending": 1, "outer_planes_before_relaxing": "Sb, Sb at 1.5 Å", "on_the_relaxed_bare_face": "each element's outermost atom lies at a depth of 0.0 Å for Sb and 7.5 Å for Te", "note": "The lattice lengths are the unstrained crystal's, and the bare levels the strained film's.", "bare_work_function_eV": 4.69}, "fit": "5 cells of Sb₂Te(0001) on 6 of MoO₃(100), with [1-100] along [001], in 86.3 Å² and 189 atoms; the film is strained by +4.4% and +2.5% in the plane and −5.3% along its normal", "values": {"electron_barrier_eV": 0.29, "hole_barrier_eV": 2.91, "work_of_separation_J_per_m2": 0.37, "shortest_distance_across_A": 3.03, "interface_dipole_eV": -1.97}, "standard_errors": {"electron_barrier_eV": 0.2, "hole_barrier_eV": 0.2, "interface_dipole_eV": 0.2}, "definitions": {"electron_barrier_eV": "The substrate's conduction edge less the Fermi level.", "hole_barrier_eV": "The Fermi level less the substrate's valence edge.", "work_of_separation_J_per_m2": "The energy to part the interface into two relaxed slabs, with the film still strained.", "shortest_distance_across_A": "The shortest distance between an atom of the substrate and one of the film.", "interface_dipole_eV": "How far joining raises the film's levels against the substrate's, from where a common vacuum level puts them.", "standard_errors": "Rough allowances for tied endings, a field in a slab, charge in r²SCAN's bands or a semimetal's gap on the k-mesh. They aren't statistical, and leave out the method's own error."}, "search": ["the learned potential PET-MAD, with D3's dispersion, relaxed 32 placings of 2 pairs of endings, and has a work of separation of 0.49 J/m² for this one", "MoO₃ ends, before relaxing and in one cell of its face, in O, MoO at 1.8 Å, O at 2.2 Å", "Sb₂Te ends, before relaxing and in one cell of its face, in Sb, Sb at 1.5 Å"], "other_endings": ["in the same DFT with Sb₂Te ending in Te, Sb at 1.7 Å, which ranks 0.07 J/m² behind: electron barrier 0.30 eV, hole barrier 2.91 eV, dipole −1.79 eV and work of separation 0.30 J/m², with a bare work function of 4.88 eV for Sb₂Te and Te–O nearest across (its joined cell's furthest atom, of O, moved 0.17 Å; less sure, for charge in r²SCAN's own bands)"], "bonding": "shortest distance across 3.03 Å (Sb–O, the film's atom first); contacts within 1.17 times their covalent radii and 0.7 Å of both atoms' shortest: none", "structure": {"cell_A": [[0.0, 7.803, 0.0], [-11.061, -3.901, 0.0], [0.0, 0.0, 50.4]], "symbols": "O Mo O O O O Mo O O Mo O O O O Mo O O Mo O O O O Mo O O Mo O O O O Mo O O Mo O O O O Mo O O Mo O O O O Mo O O Mo O O O O Mo O O Mo O O O O Mo O O Mo O O O O Mo O O Mo O O O O Mo O O Mo O O O O Mo O O Mo O O O O Mo O O Mo O O O O Mo O O Mo O O O O Mo O O Mo O O O O Mo O O Mo O O O O Mo O O Mo O O O O Mo O O Mo O O O O Mo O Te Sb Te Sb Te Sb Sb Sb Sb Te Sb Te Sb Te Sb Sb Sb Sb Te Sb Te Sb Te Sb Sb Sb Sb Te Sb Te Sb Te Sb Sb Sb Sb Te Sb Te Sb Te Sb Sb Sb Sb", "substrate_atoms": 144, "positions_from_the_learned_potential_A": [[-6.45, 0.11, 6.94], [-6.45, 0.28, 8.6], [-6.46, 2.02, 8.82], [-4.61, -0.02, 9.14], [-6.46, 3.9, 10.98], [-4.61, 1.88, 11.28], [-4.61, 3.61, 11.51], [-4.61, 3.77, 13.17], [-6.45, 1.82, 13.77], [-6.45, 1.65, 15.43], [-6.45, 3.82, 15.65], [-4.61, 1.95, 15.96], [-6.45, 1.95, 17.78], [-4.61, 0.08, 18.09], [-4.61, 2.25, 18.31], [-4.61, 2.08, 19.98], [-6.45, 0.13, 20.57], [-6.45, 0.29, 22.23], [-6.46, 2.02, 22.48], [-4.61, 0.01, 22.78], [-6.45, 3.89, 24.61], [-4.62, 1.87, 25.11], [-4.61, 3.62, 25.12], [-4.61, 3.95, 26.79], [-6.45, 4.01, 6.94], [-6.45, 4.18, 8.6], [-6.46, -1.89, 8.82], [-4.61, 3.89, 9.14], [-6.46, 0.0, 10.98], [-4.61, 5.78, 11.28], [-4.61, -0.29, 11.51], [-4.61, -0.13, 13.17], [-6.45, -2.08, 13.77], [-6.45, -2.25, 15.43], [-6.45, -0.08, 15.65], [-4.61, 5.85, 15.96], [-6.45, -1.95, 17.78], [-4.61, 3.98, 18.09], [-4.61, 6.15, 18.31], [-4.61, 5.99, 19.98], [-6.45, 4.04, 20.57], [-6.46, 4.18, 22.24], [-6.45, -1.89, 22.49], [-4.61, 3.88, 22.82], [-6.44, -0.0, 24.74], [-4.59, 5.79, 24.9], [-4.61, -0.31, 25.24], [-4.62, -0.28, 26.94], [-2.77, 0.11, 6.94], [-2.77, 0.28, 8.6], [-2.77, 2.02, 8.82], [-0.93, -0.02, 9.14], [-2.77, 3.9, 10.98], [-0.93, 1.88, 11.28], [-0.92, 3.61, 11.51], [-0.92, 3.77, 13.17], [-2.77, 1.82, 13.77], [-2.77, 1.65, 15.43], [-2.77, 3.82, 15.65], [-0.92, 1.95, 15.96], [-2.77, 1.95, 17.78], [-0.92, 0.08, 18.09], [-0.92, 2.25, 18.31], [-0.92, 2.08, 19.98], [-2.77, 0.13, 20.57], [-2.77, 0.28, 22.23], [-2.77, 2.02, 22.48], [-0.92, 0.01, 22.78], [-2.77, 3.87, 24.61], [-0.92, 1.87, 25.11], [-0.92, 3.62, 25.12], [-0.92, 3.94, 26.79], [-2.77, 4.01, 6.94], [-2.77, 4.18, 8.6], [-2.77, 5.92, 8.82], [-0.93, 3.89, 9.14], [-2.77, 0.0, 10.98], [-0.93, 5.78, 11.28], [-0.92, -0.29, 11.51], [-0.92, -0.13, 13.17], [-2.77, 5.72, 13.77], [-2.77, 5.55, 15.43], [-2.77, -0.08, 15.65], [-0.92, 5.85, 15.96], [-2.77, 5.85, 17.78], [-0.92, 3.98, 18.09], [-0.92, 6.15, 18.31], [-0.92, 5.99, 19.98], [-2.77, 4.04, 20.57], [-2.77, 4.18, 22.24], [-2.77, 5.91, 22.49], [-0.92, 3.88, 22.82], [-2.77, 0.01, 24.74], [-0.94, 5.79, 24.9], [-0.92, -0.31, 25.24], [-0.91, -0.28, 26.94], [-10.14, 4.01, 6.94], [-10.14, 4.18, 8.6], [-10.14, -1.89, 8.82], [-8.3, 3.89, 9.14], [-10.14, 0.0, 10.98], [-8.3, -2.02, 11.28], [-8.3, -0.29, 11.51], [-8.3, -0.13, 13.17], [-10.14, -2.08, 13.77], [-10.14, -2.25, 15.43], [-10.14, -0.08, 15.65], [-8.3, -1.95, 15.96], [-10.14, -1.95, 17.78], [-8.3, 3.98, 18.09], [-8.3, -1.65, 18.31], [-8.3, -1.82, 19.98], [-10.14, 4.04, 20.57], [-10.15, 4.19, 22.23], [-10.13, -1.88, 22.48], [-8.31, 3.89, 22.83], [-10.15, -0.02, 24.62], [-8.29, -2.03, 24.97], [-8.31, -0.3, 25.15], [-8.39, -0.11, 26.84], [-10.14, 0.11, 6.94], [-10.14, 0.28, 8.6], [-10.14, 2.02, 8.82], [-8.3, -0.02, 9.14], [-10.14, 3.9, 10.98], [-8.3, 1.88, 11.28], [-8.3, 3.61, 11.51], [-8.3, 3.77, 13.17], [-10.14, 1.82, 13.77], [-10.14, 1.65, 15.43], [-10.14, 3.82, 15.65], [-8.3, 1.95, 15.96], [-10.14, 1.95, 17.78], [-8.3, 0.08, 18.09], [-8.3, 2.25, 18.31], [-8.3, 2.08, 19.98], [-10.14, 0.13, 20.57], [-10.13, 0.28, 22.24], [-10.14, 2.01, 22.49], [-8.28, -0.01, 22.83], [-10.15, 3.9, 24.74], [-8.31, 1.87, 24.98], [-8.28, 3.6, 25.15], [-8.2, 3.79, 26.83], [-7.19, 3.13, 43.46], [-9.41, 4.44, 41.85], [-7.2, -2.04, 39.95], [-7.2, 3.2, 38.11], [-9.41, -3.3, 36.49], [-7.2, -2.01, 34.14], [-7.2, 3.21, 32.69], [-9.4, -3.31, 30.42], [-7.19, -2.0, 28.97], [-0.56, 7.03, 43.46], [-2.77, 0.53, 41.85], [-0.56, 1.86, 39.95], [-0.56, 7.1, 38.11], [-2.78, 0.6, 36.49], [-0.56, 1.89, 34.14], [-0.57, 7.11, 32.69], [-2.77, 0.6, 30.4], [-0.55, 1.94, 28.98], [-9.41, -0.78, 43.46], [-0.56, 4.44, 41.85], [-9.41, 1.86, 39.95], [-9.41, -0.7, 38.11], [-0.56, 4.51, 36.49], [-9.41, 1.89, 34.14], [-9.41, -0.69, 32.69], [-0.55, 4.51, 30.44], [-9.41, 1.91, 28.96], [-4.98, -0.78, 43.46], [-7.19, 0.53, 41.85], [-4.99, 1.86, 39.95], [-4.99, -0.7, 38.11], [-7.2, 0.6, 36.49], [-4.99, 1.89, 34.14], [-4.99, -0.69, 32.69], [-7.19, 0.59, 30.41], [-4.99, 1.94, 28.98], [-2.77, 3.13, 43.46], [-4.98, 4.44, 41.85], [-2.77, 5.76, 39.95], [-2.78, 3.2, 38.11], [-4.99, 4.51, 36.49], [-2.77, 5.79, 34.14], [-2.78, 3.21, 32.69], [-4.98, 4.51, 30.44], [-2.77, 5.8, 28.97]], "relaxed_positions_A": [[-6.45, 0.11, 6.94], [-6.45, 0.28, 8.6], [-6.46, 2.02, 8.82], [-4.61, -0.02, 9.14], [-6.46, 3.9, 10.98], [-4.61, 1.88, 11.28], [-4.61, 3.61, 11.51], [-4.61, 3.77, 13.17], [-6.45, 1.82, 13.77], [-6.45, 1.65, 15.43], [-6.45, 3.82, 15.65], [-4.61, 1.95, 15.96], [-6.45, 1.95, 17.78], [-4.61, 0.08, 18.09], [-4.61, 2.25, 18.31], [-4.61, 2.08, 19.98], [-6.45, 0.13, 20.57], [-6.45, 0.3, 22.24], [-6.46, 2.03, 22.45], [-4.61, 0.03, 22.78], [-6.45, 3.87, 24.57], [-4.62, 1.88, 25.07], [-4.61, 3.66, 25.11], [-4.61, 3.96, 26.77], [-6.45, 4.01, 6.94], [-6.45, 4.18, 8.6], [-6.46, -1.89, 8.82], [-4.61, 3.89, 9.14], [-6.46, 0.0, 10.98], [-4.61, 5.78, 11.28], [-4.61, -0.29, 11.51], [-4.61, -0.13, 13.17], [-6.45, -2.08, 13.77], [-6.45, -2.25, 15.43], [-6.45, -0.08, 15.65], [-4.61, 5.85, 15.96], [-6.45, -1.95, 17.78], [-4.61, 3.98, 18.09], [-4.61, 6.15, 18.31], [-4.61, 5.99, 19.98], [-6.45, 4.04, 20.57], [-6.45, 4.2, 22.24], [-6.45, -1.87, 22.46], [-4.61, 3.9, 22.78], [-6.45, -0.01, 24.6], [-4.61, 5.79, 24.83], [-4.61, -0.28, 25.13], [-4.63, -0.27, 26.82], [-2.77, 0.11, 6.94], [-2.77, 0.28, 8.6], [-2.77, 2.02, 8.82], [-0.93, -0.02, 9.14], [-2.77, 3.9, 10.98], [-0.93, 1.88, 11.28], [-0.92, 3.61, 11.51], [-0.92, 3.77, 13.17], [-2.77, 1.82, 13.77], [-2.77, 1.65, 15.43], [-2.77, 3.82, 15.65], [-0.92, 1.95, 15.96], [-2.77, 1.95, 17.78], [-0.92, 0.08, 18.09], [-0.92, 2.25, 18.31], [-0.92, 2.08, 19.98], [-2.77, 0.13, 20.57], [-2.77, 0.3, 22.24], [-2.77, 2.03, 22.45], [-0.92, 0.03, 22.78], [-2.77, 3.86, 24.57], [-0.92, 1.88, 25.07], [-0.92, 3.65, 25.11], [-0.92, 3.95, 26.77], [-2.77, 4.01, 6.94], [-2.77, 4.18, 8.6], [-2.77, 5.92, 8.82], [-0.93, 3.89, 9.14], [-2.77, 0.0, 10.98], [-0.93, 5.78, 11.28], [-0.92, -0.29, 11.51], [-0.92, -0.13, 13.17], [-2.77, 5.72, 13.77], [-2.77, 5.55, 15.43], [-2.77, -0.08, 15.65], [-0.92, 5.85, 15.96], [-2.77, 5.85, 17.78], [-0.92, 3.98, 18.09], [-0.92, 6.15, 18.31], [-0.92, 5.99, 19.98], [-2.77, 4.04, 20.57], [-2.77, 4.2, 22.24], [-2.76, 5.93, 22.46], [-0.92, 3.9, 22.78], [-2.77, -0.0, 24.62], [-0.93, 5.79, 24.83], [-0.92, -0.28, 25.13], [-0.9, -0.27, 26.82], [-10.14, 4.01, 6.94], [-10.14, 4.18, 8.6], [-10.14, -1.89, 8.82], [-8.3, 3.89, 9.14], [-10.14, 0.0, 10.98], [-8.3, -2.02, 11.28], [-8.3, -0.29, 11.51], [-8.3, -0.13, 13.17], [-10.14, -2.08, 13.77], [-10.14, -2.25, 15.43], [-10.14, -0.08, 15.65], [-8.3, -1.95, 15.96], [-10.14, -1.95, 17.78], [-8.3, 3.98, 18.09], [-8.3, -1.65, 18.31], [-8.3, -1.82, 19.98], [-10.14, 4.04, 20.57], [-10.14, 4.2, 22.24], [-10.13, -1.87, 22.45], [-8.3, 3.92, 22.78], [-10.14, -0.03, 24.57], [-8.29, -2.02, 24.93], [-8.29, -0.26, 25.11], [-8.32, -0.11, 26.79], [-10.14, 0.11, 6.94], [-10.14, 0.28, 8.6], [-10.14, 2.02, 8.82], [-8.3, -0.02, 9.14], [-10.14, 3.9, 10.98], [-8.3, 1.88, 11.28], [-8.3, 3.61, 11.51], [-8.3, 3.77, 13.17], [-10.14, 1.82, 13.77], [-10.14, 1.65, 15.43], [-10.14, 3.82, 15.65], [-8.3, 1.95, 15.96], [-10.14, 1.95, 17.78], [-8.3, 0.08, 18.09], [-8.3, 2.25, 18.31], [-8.3, 2.08, 19.98], [-10.14, 0.13, 20.57], [-10.14, 0.3, 22.24], [-10.14, 2.03, 22.46], [-8.29, 0.01, 22.78], [-10.14, 3.89, 24.6], [-8.31, 1.88, 24.94], [-8.3, 3.64, 25.11], [-8.28, 3.79, 26.79], [-7.19, 3.17, 43.51], [-9.4, 4.48, 41.91], [-7.19, -1.99, 40.01], [-7.2, 3.24, 38.16], [-9.41, -3.25, 36.55], [-7.2, -1.96, 34.19], [-7.2, 3.25, 32.73], [-9.38, -3.32, 30.42], [-7.15, -2.0, 28.96], [-0.56, 7.07, 43.51], [-2.77, 0.58, 41.91], [-0.56, 1.91, 40.01], [-0.56, 7.15, 38.16], [-2.77, 0.65, 36.55], [-0.56, 1.94, 34.19], [-0.57, 7.15, 32.73], [-2.76, 0.57, 30.4], [-0.54, 1.92, 28.98], [-9.4, -0.73, 43.51], [-0.55, 4.48, 41.91], [-9.41, 1.91, 40.01], [-9.41, -0.66, 38.16], [-0.56, 4.55, 36.55], [-9.41, 1.94, 34.19], [-9.41, -0.65, 32.73], [-0.57, 4.5, 30.45], [-9.44, 1.9, 28.97], [-4.98, -0.73, 43.51], [-7.19, 0.58, 41.91], [-4.98, 1.91, 40.01], [-4.98, -0.66, 38.16], [-7.2, 0.65, 36.55], [-4.98, 1.94, 34.19], [-4.99, -0.65, 32.73], [-7.2, 0.58, 30.42], [-5.0, 1.92, 28.98], [-2.77, 3.17, 43.51], [-4.98, 4.48, 41.91], [-2.77, 5.81, 40.01], [-2.77, 3.24, 38.16], [-4.98, 4.55, 36.55], [-2.77, 5.84, 34.19], [-2.78, 3.25, 32.73], [-4.96, 4.5, 30.45], [-2.77, 5.78, 28.95]], "largest_force_eV_per_A": 0.062}, "notes_on_the_results": {"warnings": ["The Fermi level has reached r²SCAN's own conduction band, whose carriers hold it back, so the barriers are less sure. The edges are read just behind the relaxed atoms.", "Sb₂Te has few states at its Fermi level, which its faces, strain or doping can therefore move, and it's calculated without spin–orbit coupling. On this k-mesh its slab shows a gap of 0.11 eV, within which that level is unsure, and the standard errors allow half of it."]}, "run_times": ["structure search with the learned potential PET-MAD and D3 (189 atoms): 365 s on 16 vCPUs (Intel Xeon).", "r²SCAN+rVV10 potentials and edges of a bulk crystal in our DFT code (16 atoms): 6 s on 16 vCPUs (AMD EPYC).", "HSE06 band edges of a bulk crystal in our DFT code (16 atoms): 13 s on 16 vCPUs (Intel Xeon).", "r²SCAN+rVV10 relaxation of a slab in our DFT code, 5 runs (45 to 189 atoms): 45 to 1,020 s each on 16 vCPUs (Intel Xeon).", "r²SCAN+rVV10 single point of a slab in our DFT code, 3 runs (144 to 189 atoms): 182 to 807 s each on 60 vCPUs (AMD EPYC, Intel Xeon).", "r²SCAN+rVV10 single point of a slab in our DFT code, 2 runs (45 atoms): 130 to 201 s each on 16 vCPUs (Intel Xeon)."]}